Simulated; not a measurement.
{"formula": "Sc6Rh5Al7", "space_group": "P6_3/mcm", "property": "orbital make-up of the electronic states", "method": {"name": "r²SCAN, with Löwdin's projections of the states", "program": "our DFT code", "known_error": "In our tests on 61 crystals, our DFT code and VASP agreed within 0.05 eV on a centre and 1 point on a share nine times in ten, but another choice of orbitals often changes a share by 10 to 60% of itself, and typically moves a centre by 0.1 eV, or by 0.3 for an early metal's d and 0.7 for a metal's p."}, "notes": ["Our DFT code projects the states on free atoms' orbitals, made orthogonal by Löwdin's method, and our own script averages over energy, so counts and shares are approximate.", "A shell's centre is the mean energy of the middle 80% of its filled states, over all its element's atoms, and its marks are the means around their 10% and 90% points. Its count includes its share of the bonds, so a formally empty shell has one too.", "Energies are from the Fermi level, and states are counted down to −12 eV, or −17 for Sc 3d and Al 3p. A shell may have gaps between its marks, so its centre is a mean and needn't be a level. Weight in a distant band can pull a mark far out, and the centre too.", "Densities of states are of both spins, and are converged to about 5%, except beside narrow peaks and in dips. Those at the Fermi level are averaged over about 0.1 eV, so beside a steep edge they take in its tail.", "The rest of the states lies in shells that aren't named, such as most elements' outer s, or in no orbital, as between the atoms. Most metals' empty p shells aren't projected on, so their neighbours' counts and shares take in part of that weight.", "The d shell of Sc is wide enough to take in part of the neighbours' states, so its weight in the filled states and at the Fermi level can be too high."], "structure": {"cell": {"a": 9.162, "c": 8.233}, "sites": [["Sc", "12k", 0.326, 0, 0.0583], ["Rh", "4d", "1/3", "2/3", 0], ["Rh", "6g", 0.8237, 0, 0.25], ["Al", "2b", 0, 0, 0], ["Al", "12j", 0.1666, 0.6701, 0.25]], "relaxed_in": "r²SCAN", "starting_structure": "a guess, made by putting other elements into another crystal's structure, and relaxing or resizing it with learned potentials"}, "values": {"filled_shells": {"Sc 3d": {"electrons_per_atom": 1.8, "centre_eV": -1.84, "lower_mark_eV": -4.7, "upper_mark_eV": -0.3}, "Rh 4d": {"electrons_per_atom": 8.4, "centre_eV": -2.79, "lower_mark_eV": -4.3, "upper_mark_eV": -1.4}, "Al 3p": {"electrons_per_atom": 2.4, "centre_eV": -2.94, "lower_mark_eV": -6.2, "upper_mark_eV": -0.4}}, "states_at_the_fermi_level_per_eV_per_atom": 0.49, "mean_states_per_eV_per_atom_in_ranges_from_the_fermi_level": {"−1.5 to 0 eV": 0.62, "−0.3 to 0 eV": 0.58, "0 to 0.3 eV": 0.43, "0 to 1.5 eV": 0.73}, "shares_at_the_fermi_level_percent": {"Sc 3d": 45, "Al 3p": 30, "Rh 4d": 14, "the rest": 11}, "states_at_the_fermi_level_per_eV_per_atom_of_its_element": {"Sc 3d": 0.67, "Rh 4d": 0.25, "Al 3p": 0.38}}, "ground_state": {"method": "r²SCAN", "program": "our DFT code", "energy_above_hull_meV_per_atom": 0, "magnetic_order": "none"}, "notes_on_the_results": {"notes": ["Within 1.5 eV of the Fermi level the density of states, per eV and atom and averaged over about 0.1 eV, is highest (1.32) at +1.10 eV. It stays above half of that from +0.73 to +1.38 eV. Within 1.5 eV of the Fermi level it is lowest (0.38) at +0.20 eV."]}, "run_times": {"this_property": ["Our DFT code, r²SCAN single point with density of states (36 atoms, 5×5×5 k-mesh, 648-point k-mesh for the density of states): 87 s on 16 vCPUs (Intel Xeon)."]}}